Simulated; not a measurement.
{"formula": "SrMn5P3", "space_group": "Cmcm", "property": "altermagnetism and spin splitting", "method": {"name": "r²SCAN", "program": "dft", "known_error": "Its classing of a given order agreed with a second analysis for all 137 antiferromagnets in our tests, so it is as sure as the calculated order and structure."}, "notes": ["The remaining notes are on the crystal's structure and ground state.", "r²SCAN can give a metal moments that are too large, or that the real one lacks, and can choose the wrong order.", "r²SCAN's large moments on Mn made several metals' volumes over 5% too large in our tests."], "structure": {"cell": {"a": 3.874, "b": 12.595, "c": 11.832}, "sites": [["Sr", "4c", 0, 0.1616, 0.25], ["Mn", "4a", 0, 0, 0], ["Mn", "8f", 0, 0.1949, 0.5594], ["Mn", "8f", 0, 0.4448, 0.1419], ["P", "4c", 0, 0.8815, 0.25], ["P", "8f", 0, 0.3788, 0.5477]], "relaxed_in": "r²SCAN", "starting_structure": "a guess, made by putting other elements into another crystal's structure, and relaxing or resizing it with learned potentials"}, "values": {"is_altermagnet": false, "largest_spin_moment_within_a_sphere_μB": 3.45, "best_other_order_less_best_altermagnet_meV_per_magnetic_atom": -69}, "ground_state": {"method": "r²SCAN", "program": "dft", "energy_above_hull_meV_per_atom": 66, "magnetic_order": "antiferromagnetic"}, "notes_on_the_results": {"notes": ["In the calculated order, spins are parallel out to 2.56 Å, and opposed in all of the Mn1–Mn3 pairs at 2.66 Å and in all of the Mn2–Mn2 pairs at 2.77 Å. An element's sites are numbered as they come in the structure. The real crystal's pattern can be another.", "It isn't an altermagnet, since a translation takes one spin's atoms to the other's, which makes the two spins' bands the same at every k-point. Of the orders that were searched, the best altermagnet lies 69 meV per Mn higher. That compares the best order of each sort on the structure and k-points of the search's rougher runs, and so leaves out what each gains by relaxing."]}}